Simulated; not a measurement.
{"series": "Adsorption of ZnEt2 on hydroxylated HfO₂, beyond DFT", "what_changes": "its form and face", "about": "These values are gathered from the members' own records, and the series may have further members that aren't given here. A pair of members is compared in the methods that have both. The methods disagree on it if two put it in opposite orders, each by more than any stated margin, and it's otherwise too close to tell if one is within that margin. Signs are counted likewise. A percentage is null where the mean size is within the margin. Agreement between methods doesn't show that they're right.", "quantities": [{"quantity": "adsorption energy, in eV", "methods_and_checks": ["Plane-wave PAW DFT, with one adsorbate in a periodic slab's cell. A learned potential proposed the poses, r²SCAN+rVV10 relaxed the best, and the other functionals took its lowest structure, which they relaxed again on metals and left as it was elsewhere, so another form may be lower in them. Each value is for the lowest structure found in which the adsorbate stays whole, counted from the clean slab and the free adsorbate, and is negative for binding. A member that reacted in every start, or in effect in its lowest structure, is missing. Reactions weren't searched for and no barrier was calculated, so a member with no remark on a lower product may be only metastable too. Members can also differ in their cell, as each one's coverage shows, and unlike surfaces in their slab's thickness and in how fully they're ended. The methods beyond DFT are single points on r²SCAN+rVV10's structures. The RPA takes the whole slab and PBEsol's orbitals, and rSE adds renormalised single excitations. A CCSD(T)-corrected value is RPA+rSE's on the slab, or failing that r²SCAN+rVV10's, plus CCSD(T)'s difference from it on a capped cluster."], "members": [{"member": "hydroxylated monoclinic HfO₂(-111), with 2.3 terminal OH and 2.3 bridging OH per nm²", "note": "0.8 per nm²; C bonded to the surface's Hf at 2.61 Å; in r²SCAN+rVV10 its class is unchecked against measurements; in RPA+rSE its class is unchecked against measurements", "RPA+rSE": -1.6, "RPA": -1.25, "r²SCAN+rVV10": -1.6, "rev-vdW-DF2": -1.03, "RPBE-D3": -0.89, "HSE06-D3": -1.62, "ωB97M-V": -1.6}, {"member": "amorphous HfO₂ with 6.7 OH per nm²", "note": "0.8 per nm²; Zn partly bonded to the surface's Hf at 3.29 Å, reaching below the outermost atoms; in r²SCAN+rVV10 its class is unchecked against measurements; in RPA+rSE its class is unchecked against measurements", "RPA+rSE": -1.02, "RPA": -0.7, "r²SCAN+rVV10": -1.07, "rev-vdW-DF2": -0.75, "RPBE-D3": -0.91, "HSE06-D3": -1.16, "ωB97M-V": -1.09}], "agreement": {"margin": 0.05, "all methods": {"on_each_member's_sign": {"agree": 2, "disagree": 0}, "on_each_pair's_order": {"agree": 0, "disagree": 0, "too_close_to_tell": 1}}, "RPA against RPA+rSE": {"on_each_member's_sign": {"agree": 2, "disagree": 0}, "on_each_pair's_order": {"agree": 1, "disagree": 0}, "mean_difference": 0.335, "mean_absolute_difference_as_percent_of_the_mean_size": 25.6, "mean_absolute_difference_in_changes_between_members_as_percent_of_their_mean_size": 5.2}, "r²SCAN+rVV10 against RPA+rSE": {"on_each_member's_sign": {"agree": 2, "disagree": 0}, "on_each_pair's_order": {"agree": 1, "disagree": 0}, "mean_difference": -0.025, "mean_absolute_difference_as_percent_of_the_mean_size": 1.9, "mean_absolute_difference_in_changes_between_members_as_percent_of_their_mean_size": 8.6}, "rev-vdW-DF2 against RPA+rSE": {"on_each_member's_sign": {"agree": 2, "disagree": 0}, "on_each_pair's_order": {"agree": 1, "disagree": 0}, "mean_difference": 0.42, "mean_absolute_difference_as_percent_of_the_mean_size": 32.1, "mean_absolute_difference_in_changes_between_members_as_percent_of_their_mean_size": 51.7}, "RPBE-D3 against RPA+rSE": {"on_each_member's_sign": {"agree": 2, "disagree": 0}, "on_each_pair's_order": {"agree": 0, "disagree": 0, "too_close_to_tell": 1}, "mean_difference": 0.41, "mean_absolute_difference_as_percent_of_the_mean_size": 31.3, "mean_absolute_difference_in_changes_between_members_as_percent_of_their_mean_size": 103.4}, "HSE06-D3 against RPA+rSE": {"on_each_member's_sign": {"agree": 2, "disagree": 0}, "on_each_pair's_order": {"agree": 1, "disagree": 0}, "mean_difference": -0.08, "mean_absolute_difference_as_percent_of_the_mean_size": 6.1, "mean_absolute_difference_in_changes_between_members_as_percent_of_their_mean_size": 20.7}, "ωB97M-V against RPA+rSE": {"on_each_member's_sign": {"agree": 2, "disagree": 0}, "on_each_pair's_order": {"agree": 1, "disagree": 0}, "mean_difference": -0.035, "mean_absolute_difference_as_percent_of_the_mean_size": 2.7, "mean_absolute_difference_in_changes_between_members_as_percent_of_their_mean_size": 12.1}}}]}